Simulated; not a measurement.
{"title": "Ru dissolved in IrAl", "series": ["Guests in IrAl, on the Al site", "Guests in IrAl, on the Ir site", "Ru in intermetallic compounds, on a host atom's site"], "method": "Plane-wave PAW DFT in our DFT code, in a neutral periodic cell of the ideal crystal, of fixed size, at 0 K, with no zero-point energy or spin–orbit coupling. The learned potential PET-OMat-S 1.0 proposed starting structures, and gives none of the values. r²SCAN relaxed them with quicker settings: a 2×2×2 k-mesh, a smearing of 0.2 eV, coarser grids, larger cores for a host's late metals, and plane waves that fade out around 390 eV. r²SCAN's energies are single points at those structures, on a 5×5×5 mesh (interpolated from a coarser one) with that cutoff at 570 eV and a search for lower electronic and magnetic states, and are extrapolated from a smearing of 0.1 eV to none. PBEsol, RPBE and optB86b-vdW gave single points on the coarse mesh, with spin only where r²SCAN has moments and with those structures stretched to each one's own lattice, and take r²SCAN's correction for the mesh.", "definitions": "A solution energy is that of putting one guest atom in the crystal, and is positive where that costs energy. The guest comes from hexagonal close-packed Ru. A removed host atom joins its own pure element (face-centred cubic Ir; face-centred cubic Al), so energies for different sites aren't for one equilibrium. A relaxation volume is by how much the defect would swell a free crystal, from the cell's pressure. The strain energy is roughly what that swelling would take off the solution energy, and hasn't been taken off.", "known_errors": "These solution energies haven't been checked against measurements. In tests, a final mesh 1.6 times as dense moved 9 solution energies by 0.03 eV on average (0.9% of their size, and 0.06 eV at most). Cells of twice the size moved 15 solution energies by 0.05 eV on average (1.4% of their size, and 0.19 eV at most). VASP in our DFT code's place moved 9 solution energies by 0.01 eV on average (0.3% of their size, and 0.03 eV at most).", "host": {"name": "IrAl", "structure": "CsCl type", "space_group": "Pm-3m (221)", "r²SCAN lattice constants, Å": [2.994, 2.994, 2.994], "r²SCAN bulk modulus, GPa": 250, "supercell": "108 sites, at least 12.7 Å from their images", "formation energy, eV per atom": {"r²SCAN": -1.04, "PBEsol": -0.93, "RPBE": -0.92, "optB86b-vdW": -0.93}, "r²SCAN mean Bader charges, e": {"Ir": -2.33, "Al": 2.33}}, "sites": {"on the Ir site": {"solution energy, eV": {"against pure Ir": {"r²SCAN": -0.31, "PBEsol": -0.25, "RPBE": -0.24, "optB86b-vdW": -0.25}}, "agreement": "r²SCAN, PBEsol, RPBE and optB86b-vdW put it from -0.31 to -0.24 eV, a spread of 23% of r²SCAN's value.", "in r²SCAN": {"guest's nearest atoms' distances, Å": {"Al": [2.56, 2.56, 2.57, 2.57, 2.57, 2.57, 2.57, 2.57], "Ir": [3.01, 3.01, 3.01, 3.01, 3.01, 3.01]}, "guest's Bader charge, e": -1.92, "guest's Bader volume, Å³": 20.7, "guest's moment, μB": 0.0, "relaxation volume, Å³": -1.2, "those distances in the perfect crystal, Å": {"Al": [2.59, 2.59, 2.59, 2.59, 2.59, 2.59, 2.59, 2.59], "Ir": [2.99, 2.99, 2.99, 2.99, 2.99, 2.99]}, "guest's distance from the site, Å": 0.0, "largest move of a host atom, Å": 0.03, "strain energy of the fixed cell, eV": 0.0, "atoms around the guest (x y z from it, Å)": "Al -1.48 -1.48 -1.48; Al -1.48 -1.48 1.48; Al 1.48 1.48 1.48; Al -1.48 1.48 -1.48; Al 1.48 -1.48 -1.48; Al 1.48 -1.48 1.48; Al -1.48 1.48 1.48; Al 1.48 1.48 -1.48; Ir -3.01 0.00 0.00; Ir 3.01 0.00 0.00; Ir 0.00 0.00 -3.01; Ir 0.00 3.01 0.00; Ir 0.00 0.00 3.01; Ir 0.00 -3.01 0.00"}}, "on the Al site": {"solution energy, eV": {"against pure Al": {"r²SCAN": 3.94, "PBEsol": 3.75, "RPBE": 3.51, "optB86b-vdW": 3.61}}, "agreement": "r²SCAN, PBEsol, RPBE and optB86b-vdW put it from 3.51 to 3.94 eV, a spread of 11% of r²SCAN's value.", "in r²SCAN": {"guest's nearest atoms' distances, Å": {"Ir": [2.65, 2.65, 2.65, 2.65, 2.65, 2.65, 2.65, 2.65], "Al": [2.94, 2.94, 2.95, 2.95, 2.95, 2.95]}, "guest's Bader charge, e": -0.01, "guest's Bader volume, Å³": 13.6, "guest's moment, μB": 0.35, "relaxation volume, Å³": 3.1, "those distances in the perfect crystal, Å": {"Ir": [2.59, 2.59, 2.59, 2.59, 2.59, 2.59, 2.59, 2.59], "Al": [2.99, 2.99, 2.99, 2.99, 2.99, 2.99]}, "guest's distance from the site, Å": 0.0, "largest move of a host atom, Å": 0.06, "strain energy of the fixed cell, eV": 0.01, "atoms around the guest (x y z from it, Å)": "Ir -1.53 -1.53 -1.53; Ir -1.53 1.53 -1.53; Ir -1.53 1.53 1.53; Ir 1.53 1.53 -1.53; Ir 1.53 -1.53 -1.53; Ir 1.53 -1.53 1.53; Ir 1.53 1.53 1.53; Ir -1.53 -1.53 1.53; Al 0.00 0.00 -2.94; Al 0.00 0.00 2.94; Al 2.95 0.00 0.00; Al -2.95 0.00 0.00; Al 0.00 2.95 0.00; Al 0.00 -2.95 0.00"}}}, "notes_on_the_results": {"doubts": ["In r²SCAN this ideal crystal would gain by forming vacancies at any chemical potentials, so a real one probably differs from it, and nothing is given for an equilibrium."]}, "run_times": ["r²SCAN relaxation of the perfect supercell, in our DFT code (108 atoms): 48 s on 16 vCPUs (AMD EPYC).", "r²SCAN single points at the full cutoff, on the fine mesh with a search for lower electronic states, and on the coarse mesh, in our DFT code, 3 runs (108 atoms): 36 to 84 s each on one H100.", "single points in PBEsol, RPBE, optB86b-vdW, in our DFT code, 3 runs (108 atoms): 11 to 30 s each on one H100.", "relaxations of a reference crystal or molecule in each functional, in our DFT code, 8 runs (1 to 2 atoms): 6 to 20 s each on 8 vCPUs (AMD EPYC).", "a search for single sites' forms with the learned potential PET-OMat-S 1.0, which only proposes structures, 2 runs (108 atoms): 47 to 79 s each on 4 vCPUs (AMD EPYC).", "r²SCAN relaxations of one site, in our DFT code, 2 runs (108 atoms): 60 to 143 s each on 8 vCPUs (AMD EPYC)."]}